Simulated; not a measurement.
{"series": "Single impacts of F at 25 eV on Si(100), along the normal, aimed at a point 0.1 Å from the highest atom of the first element in the host's formula", "what_changes": "the surface's ending or coverage, and with it the atoms at the aim", "about": "These values are gathered from the members' own records, and the series may have further members that aren't given here. A pair of members is compared in the methods that have both. The methods disagree on it if two put it in opposite orders, each by more than any stated margin, and it's otherwise too close to tell if one is within that margin. Signs are counted likewise. A percentage is null where the mean size is within the margin. Agreement between methods doesn't show that they're right.", "quantities": [{"quantity": "the share of its energy that the projectile takes away, in %", "methods_and_checks": ["Each value is from one trajectory of a neutral atom into a slab at rest, by Born–Oppenheimer dynamics in VASP in the functional that is named. It hasn't been checked against measurements. The periodic cells are small, which can change what leaves and the damage. Such cells were tested against much larger ones with Ar, on a learned potential. Where either cell lost an atom off its top, both lost as many in about 70%. The counts of broken bonds differed by 28% of their mean. Bonds are judged by distance."], "members": [{"member": "Si(100)-(2×1), with one Br on each dimer atom", "note": "In r²SCAN: The F stays, and once relaxed lies 1.4 Å above the host's top, bonded to 1 Si (1.61 Å). Knocked off the top: Br. Once relaxed, the slab's remaining atoms are within 0.2 Å of their places, and no bond between them is broken or new. Its own record lists a doubt.", "r²SCAN": 0.0}, {"member": "Si(100)-(2×1), with one Cl on each dimer atom", "note": "In r²SCAN: The F stays, and once relaxed lies 1.4 Å above the host's top, bonded to 1 Si (1.61 Å). Knocked off the top: Cl. Once relaxed, atoms of the slab that have moved by over 1 Å: 2 Cl (the deepest began 1.9 Å above the host's top). The furthest move is 3.81 Å. Bonds between its remaining atoms that are broken: 1 Si–Si and 1 Si–Cl. New ones: 2 Si–Cl (2.20 to 2.28 Å).", "r²SCAN": 0.0}, {"member": "Si(100)-(2×1), with one F on each dimer atom", "note": "In r²SCAN: The F stays, and once relaxed lies 0.9 Å above the host's top, bonded to 1 Si (1.61 Å). Nothing leaves within 468 fs. Once relaxed, atoms of the slab that have moved by over 1 Å: 1 Si and 1 F (the deepest began level with the host's top). The furthest move is 1.31 Å. Bonds between its remaining atoms that are broken: 1 Si–Si. New ones: none.", "r²SCAN": 0.0}, {"member": "bare Si(100), with buckled dimers (p(2×2))", "note": "In r²SCAN: The F is reflected, but lacks 0.82 eV along the normal to get away, and so would fall back and probably bond, which wasn't followed. Nothing else leaves within 346 fs. Once relaxed, atoms of the slab that have moved by over 1 Å: 3 Si (the deepest began 5.5 Å beneath the host's top), of which 2 took a like atom's place. The furthest move is 4.43 Å. Bonds between its remaining atoms that are broken: 6 Si–Si. New ones: 13 Si–Si (2.30 to 2.72 Å). Its own record lists a doubt.", "r²SCAN": 0.0}, {"member": "bare Si(100), with buckled dimers (p(2×2)), after adding 13.5 F per nm²", "note": "In r²SCAN: The F is reflected as SiF₂, with 1 Si and 1 F from the slab. Knocked off the top: SiF. Once relaxed, atoms of the slab that have moved by over 1 Å: 2 F (the deepest began 1.0 Å beneath the host's top). The furthest move is 1.91 Å. Bonds between its remaining atoms that are broken: 1 Si–F. New ones: 2 Si–F (1.59 to 1.77 Å)."}]}, {"quantity": "the projectile's greatest depth beneath the top layer of Si atoms, in Å", "methods_and_checks": ["Each value is from one trajectory of a neutral atom into a slab at rest, by Born–Oppenheimer dynamics in VASP in the functional that is named. It hasn't been checked against measurements. That layer's height is the one above which the slab at rest has about one such atom per 30 Å²."], "members": [{"member": "Si(100)-(2×1), with one Br on each dimer atom", "note": "Its highest Si, which is bonded to 3 Si and 1 Br, lies 0.0 Å above that layer, and its highest atom of any kind 2.1 Å. Its own record lists a doubt.", "r²SCAN": 0.21}, {"member": "Si(100)-(2×1), with one Cl on each dimer atom", "note": "Its highest Si, which is bonded to 3 Si and 1 Cl, lies 0.0 Å above that layer, and its highest atom of any kind 1.9 Å.", "r²SCAN": 0.59}, {"member": "Si(100)-(2×1), with one F on each dimer atom", "note": "Its highest Si, which is bonded to 3 Si and 1 F, lies 0.0 Å above that layer, and its highest atom of any kind 1.5 Å.", "r²SCAN": -0.01}, {"member": "bare Si(100), with buckled dimers (p(2×2))", "note": "Its highest Si, which is bonded to 3 Si, lies 0.0 Å above that layer, and its highest atom of any kind 0.0 Å. Its own record lists a doubt.", "r²SCAN": -0.92}, {"member": "bare Si(100), with buckled dimers (p(2×2)), after adding 13.5 F per nm²", "note": "Its highest Si, which is bonded to 2 Si and 2 F, lies 0.2 Å above that layer, and its highest atom of any kind 1.2 Å.", "r²SCAN": -1.29}]}, {"quantity": "the greatest kinetic energy of any of the slab's atoms, in eV", "methods_and_checks": ["Each value is from one trajectory of a neutral atom into a slab at rest, by Born–Oppenheimer dynamics in VASP in the functional that is named. It hasn't been checked against measurements."], "members": [{"member": "Si(100)-(2×1), with one Br on each dimer atom", "note": "Its own record lists a doubt.", "r²SCAN": 8.69}, {"member": "Si(100)-(2×1), with one Cl on each dimer atom", "r²SCAN": 10.18}, {"member": "Si(100)-(2×1), with one F on each dimer atom", "r²SCAN": 14.39}, {"member": "bare Si(100), with buckled dimers (p(2×2))", "note": "Its own record lists a doubt.", "r²SCAN": 27.45}, {"member": "bare Si(100), with buckled dimers (p(2×2)), after adding 13.5 F per nm²", "r²SCAN": 11.2}]}, {"quantity": "the potential energy at the step with the greatest force on the projectile, in eV", "methods_and_checks": ["Single points in VASP on structures from one r²SCAN trajectory for each member, counted from the slab at rest and the projectile far away. All the methods share those structures, and what an impact leaves is partly chance, so their agreement doesn't make a jump between members a trend. No such energy has been checked against a measurement."], "members": [{"member": "Si(100)-(2×1), with one Br on each dimer atom", "note": "Its own record lists a doubt.", "r²SCAN": 11.85, "r²SCAN+rVV10": 11.77, "PBEsol": 11.02, "RPBE": 12.26}, {"member": "Si(100)-(2×1), with one Cl on each dimer atom", "r²SCAN": 9.5, "r²SCAN+rVV10": 9.41, "PBEsol": 8.55, "RPBE": 9.72}, {"member": "Si(100)-(2×1), with one F on each dimer atom", "r²SCAN": 7.18, "r²SCAN+rVV10": 7.1, "PBEsol": 6.29, "RPBE": 7.32}, {"member": "bare Si(100), with buckled dimers (p(2×2))", "note": "Its own record lists a doubt.", "r²SCAN": 12.98, "r²SCAN+rVV10": 12.94, "PBEsol": 12.9, "RPBE": 14.06}, {"member": "bare Si(100), with buckled dimers (p(2×2)), after adding 13.5 F per nm²", "r²SCAN": 14.93, "r²SCAN+rVV10": 14.86, "PBEsol": 14.4, "RPBE": 15.78}], "agreement": {"margin": 0.2, "all methods": {"on_each_member's_sign": {"agree": 5, "disagree": 0}, "on_each_pair's_order": {"agree": 10, "disagree": 0}}, "r²SCAN+rVV10 against r²SCAN": {"on_each_member's_sign": {"agree": 5, "disagree": 0}, "on_each_pair's_order": {"agree": 10, "disagree": 0}, "mean_difference": -0.072, "mean_absolute_difference_as_percent_of_the_mean_size": 0.6, "mean_absolute_difference_in_changes_between_members_as_percent_of_their_mean_size": 0.6}, "PBEsol against r²SCAN": {"on_each_member's_sign": {"agree": 5, "disagree": 0}, "on_each_pair's_order": {"agree": 10, "disagree": 0}, "mean_difference": -0.656, "mean_absolute_difference_as_percent_of_the_mean_size": 5.8, "mean_absolute_difference_in_changes_between_members_as_percent_of_their_mean_size": 11.1}, "RPBE against r²SCAN": {"on_each_member's_sign": {"agree": 5, "disagree": 0}, "on_each_pair's_order": {"agree": 10, "disagree": 0}, "mean_difference": 0.54, "mean_absolute_difference_as_percent_of_the_mean_size": 4.8, "mean_absolute_difference_in_changes_between_members_as_percent_of_their_mean_size": 13.2}}}, {"quantity": "the lasting energy of the relaxed slab and of all that left it, in eV", "methods_and_checks": ["Single points in VASP on structures from one r²SCAN trajectory for each member, counted from the slab at rest and the projectile far away. All the methods share those structures, and what an impact leaves is partly chance, so their agreement doesn't make a jump between members a trend. No such energy has been checked against a measurement. The periodic cells are small, which can change what leaves and the damage. Such cells were tested against much larger ones with Ar, on a learned potential. Where either cell lost an atom off its top, both lost as many in about 70%. The counts of broken bonds differed by 28% of their mean. Bonds are judged by distance."], "members": [{"member": "Si(100)-(2×1), with one Br on each dimer atom", "note": "One k-point couples the damage to its periodic images, so each method's value includes +0.04 eV, by which a shifted 2×2 mesh changes r²SCAN's on the same structures. Its own record lists a doubt.", "r²SCAN": -2.2, "r²SCAN+rVV10": -2.1, "PBEsol": -2.35, "RPBE": -2.28}, {"member": "Si(100)-(2×1), with one Cl on each dimer atom", "note": "One k-point couples the damage to its periodic images, so each method's value includes +0.14 eV, by which a shifted 2×2 mesh changes r²SCAN's on the same structures.", "r²SCAN": 1.22, "r²SCAN+rVV10": 1.21, "PBEsol": 0.68, "RPBE": 1.28}, {"member": "Si(100)-(2×1), with one F on each dimer atom", "note": "One k-point couples the damage to its periodic images, so each method's value includes +0.03 eV, by which a shifted 2×2 mesh changes r²SCAN's on the same structures.", "r²SCAN": -3.81, "r²SCAN+rVV10": -3.9, "PBEsol": -4.03, "RPBE": -3.44}, {"member": "bare Si(100), with buckled dimers (p(2×2))", "note": "It's left out, since something that couldn't get away along the normal was taken out. Its own record lists a doubt."}, {"member": "bare Si(100), with buckled dimers (p(2×2)), after adding 13.5 F per nm²", "note": "One k-point couples the damage to its periodic images, so each method's value includes +0.02 eV, by which a shifted 2×2 mesh changes r²SCAN's on the same structures.", "r²SCAN": 3.9, "r²SCAN+rVV10": 4.28, "PBEsol": 3.17, "RPBE": 2.53}], "agreement": {"margin": 0.3, "all methods": {"on_each_member's_sign": {"agree": 4, "disagree": 0}, "on_each_pair's_order": {"agree": 6, "disagree": 0}}, "r²SCAN+rVV10 against r²SCAN": {"on_each_member's_sign": {"agree": 4, "disagree": 0}, "on_each_pair's_order": {"agree": 6, "disagree": 0}, "mean_difference": 0.095, "mean_absolute_difference_as_percent_of_the_mean_size": 5.2, "mean_absolute_difference_in_changes_between_members_as_percent_of_their_mean_size": 5.7}, "PBEsol against r²SCAN": {"on_each_member's_sign": {"agree": 4, "disagree": 0}, "on_each_pair's_order": {"agree": 6, "disagree": 0}, "mean_difference": -0.41, "mean_absolute_difference_as_percent_of_the_mean_size": 14.7, "mean_absolute_difference_in_changes_between_members_as_percent_of_their_mean_size": 7.8}, "RPBE against r²SCAN": {"on_each_member's_sign": {"agree": 4, "disagree": 0}, "on_each_pair's_order": {"agree": 6, "disagree": 0}, "mean_difference": -0.255, "mean_absolute_difference_as_percent_of_the_mean_size": 16.9, "mean_absolute_difference_in_changes_between_members_as_percent_of_their_mean_size": 20.2}}}]}